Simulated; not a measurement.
{"title": "Ordered monolayers of R–COOH (R = phenyl) on bare monoclinic ZrO₂(001)", "method": "Plane-wave PAW DFT in VASP 6.6.1, at 0 K with no vibrations. rev-vdW-DF2 relaxed the structures, and r²SCAN+rVV10, optB88-vdW and BEEF-vdW are single points on those. The three vdW-DFs use VASP's recommended PAW datasets at 500 eV, and r²SCAN+rVV10 harder ones at 600 eV. The single points have real-space projectors, a dipole correction and on a metal a finer mesh of k-points than the relaxations. Smearing is Gaussian, of 0.15 eV on a metal and otherwise 0.03, and energies are extrapolated to none. At each density, rigid molecules with extended chains were packed from random starts, the learned potential PET-MAD-S with D3 relaxed and varied the best of those, and DFT relaxed the lowest few. The free molecule is the lowest of up to four conformers, with its chain extended. A second search on the potential began from the lowest arrangements of the heads and their protons that it had found with ethyl tails.", "known_errors": "This kind of calculation missed our marks against measured monolayers, each of which was compared at its measured density, or else at the one with the lowest energy per molecule. For 33 layers the change of work function was off by 0.5 to 0.6 eV (69 to 87%, by the functional), mostly too negative, which is about as poor as guessing one value. Only 8 of those were measured from a clean face, and there rev-vdW-DF2 was off by 0.4 eV (56%). The tilts of 22 were off by 23° (109%), mostly too large. The thicknesses of 13 were off by 18%, and the densities of 18 by 19%, both mostly too small. The energies are unchecked. A second, harder search of 55 random layers found a packing over 0.1 eV lower for 3 of them, by up to 0.3 eV (16%). It moved their changes of work function, which depend strongly on the packing, by about 0.14 eV (12%) on average, and by up to 1.6 eV. Finer k-points moved 16 layers' energies by at most 0.02 eV (0.3% on average). The layer is a perfect crystal with at most three molecules in its cell, on a flat face. So small a cell can space the heads unevenly, which overstates a layer's crowding. A real layer has disordered chains, domains and pinholes, and may rebuild the face, as thiolates do on Cu, Ag and Au by binding adatoms. The search started from the stated form of the head, with acidic protons free to move, so another form may be lower. No barrier to forming the layer, or to its falling apart, was calculated. The energies leave out the entropy that a gas loses on binding, and any solvent, so they don't by themselves say which density forms. ", "face": {"name": "bare monoclinic ZrO₂(001)", "made": "The slab was cut from the bulk crystal, with 4 trilayers, of which the lowest is held. Its back is bare and relaxed. It keeps the lattice constants of r²SCAN+rVV10, and was relaxed again in each layer's own cell.", "reference": "In some cells the clean face takes another form, which in rev-vdW-DF2 lowers its energy by 0.14 eV per nm², and changes its work function by +0.34 eV. The energies and changes of work function all count from that form, whose gain per area and vacuum level are from runs in one such cell."}, "molecule": {"formula": "C₇H₆O₂", "smiles": "OC(=O)c1ccccc1", "R": "phenyl"}, "equation": "R–COOH → RCOO* + H*", "notation": "* marks what is on the face, and a negative energy is downhill from the clean face and the gas. The H* is on one of the face's anions. A tilt is from the face's normal, and the thickness runs from the clean face's highest atom to each molecule's highest, both other than H, and is averaged over the cell's molecules. The change of work function is that of the vacuum level over the face, against that under the slab. It leaves out band bending.", "layers": [{"molecules_per_nm²": 3.73, "area_per_molecule_Å²": 26.8, "molecules_in_the_cell": 1, "k_points": "3×3", "energy_of_the_equation_per_molecule_eV": {"rev-vdW-DF2": -2.52, "r²SCAN+rVV10": -2.79, "optB88-vdW": -2.8, "BEEF-vdW": -1.88}, "energy_per_area_in_rev-vdW-DF2_eV_per_nm²": -9.4, "change_of_work_function_eV": {"rev-vdW-DF2": -2.31, "r²SCAN+rVV10": -2.38, "optB88-vdW": -2.33, "BEEF-vdW": -2.26}, "tilt_of_each_tail_degrees": [32], "thickness_Å": 4.8, "each_molecule's_bonds_to_the_face_Å": ["O–Zr 2.28, O–Zr 2.31, O–Zr 2.51"], "packings_relaxed_with_the_potential": 202, "DFT's_other_packings_above_it_eV_per_molecule": [0.08, 0.15], "notes_on_the_results": {"doubts": ["One of the face's O has moved by 0.8 Å under the layer, and the values include that change of the face."]}}, {"molecules_per_nm²": 2.48, "area_per_molecule_Å²": 40.2, "molecules_in_the_cell": 2, "k_points": "2×3", "energy_of_the_equation_per_molecule_eV": {"rev-vdW-DF2": -2.65, "r²SCAN+rVV10": -2.93, "optB88-vdW": -2.91, "BEEF-vdW": -2.16}, "energy_per_area_in_rev-vdW-DF2_eV_per_nm²": -6.6, "change_of_work_function_eV": {"rev-vdW-DF2": -2.15, "r²SCAN+rVV10": -2.18, "optB88-vdW": -2.16, "BEEF-vdW": -2.1}, "tilt_of_each_tail_degrees": [27, 30], "thickness_Å": 5.0, "each_molecule's_bonds_to_the_face_Å": ["O–Zr 2.15, O–Zr 2.28", "O–Zr 2.10, O–Zr 2.30"], "packings_relaxed_with_the_potential": 401, "DFT's_other_packings_above_it_eV_per_molecule": [0.16, 0.16, 0.28], "notes_on_the_results": {"doubts": ["One of the face's O has moved by 2.1 Å under the layer, and the values include that change of the face."]}}], "between_the_densities": {"molecules_per_nm²_with_the_lowest_energy_per_molecule": {"rev-vdW-DF2": 2.48, "r²SCAN+rVV10": 2.48, "optB88-vdW": 2.48, "BEEF-vdW": 2.48}, "one_density_is_within_0.05_eV_of_the_lowest_in_every_method": true, "energy_of_each_added_molecule_eV": {"from 2.48 to 3.73 per nm²": {"rev-vdW-DF2": -2.3, "r²SCAN+rVV10": -2.5, "optB88-vdW": -2.6, "BEEF-vdW": -1.3}}, "note": "An added molecule's energy is a small difference between two layers, which magnifies their errors several times."}, "structure_of_one_layer": {"molecules_per_nm²": 3.73, "cell_Å": [[5.128, 0.0, 0.0], [0.0, 5.232, 0.0], [0.0, 0.0, 36.0]], "atoms_Å": ["O 4.07 3.73 1.00 held", "O 1.31 1.07 1.24 held", "Zr 2.83 5.00 1.90 held", "Zr 0.12 2.43 2.08 held", "O 1.55 3.73 2.69 held", "O 3.70 1.30 2.99 held", "O 3.97 3.98 3.60", "O 0.93 1.58 3.99", "Zr 2.51 2.83 4.51", "Zr 4.82 0.21 4.84", "O 1.26 4.18 5.34", "O 3.26 1.31 5.78", "O 3.65 3.88 6.21", "O 0.50 0.99 6.70", "Zr 2.12 4.99 7.18", "Zr 4.39 2.38 7.51", "O 0.89 3.58 8.00", "O 2.85 1.30 8.46", "O 3.25 3.97 8.88", "O 0.09 1.55 9.36", "Zr 1.69 2.76 9.85", "Zr 4.04 0.16 10.20", "O 0.53 4.22 10.66", "O 2.22 0.95 11.00", "O 4.51 1.62 11.93", "C 4.03 2.75 12.22", "O 3.18 3.40 11.46", "C 4.45 3.40 13.48", "C 5.54 2.88 14.19", "C 5.96 3.48 15.37", "C 5.27 4.60 15.86", "C 4.18 5.12 15.16", "C 3.76 4.52 13.97", "H 6.07 2.01 13.78", "H 6.82 3.09 15.91", "H 5.60 5.08 16.79", "H 3.65 6.00 15.54", "H 2.91 4.92 13.42", "H 1.52 0.22 10.99"]}, "run_times": ["rev-vdW-DF2 relaxation of a molecule in VASP, with the learned potential PET-MAD-S choosing the steps (15 atoms): 346 s on 32 vCPUs (AMD EPYC).", "single points of a molecule in VASP, in rev-vdW-DF2, optB88-vdW, BEEF-vdW (15 atoms): 244 s on 32 vCPUs (AMD EPYC).", "single points of a molecule in VASP, in r²SCAN+rVV10 (15 atoms): 182 s on 32 vCPUs (AMD EPYC).", "search over packings with the learned potential PET-MAD-S and D3, 6 runs (35 to 39 atoms): 133 to 221 s each on 16 vCPUs (AMD EPYC, Intel Xeon).", "rev-vdW-DF2 relaxation in VASP, with the learned potential PET-MAD-S choosing the steps, 5 runs (24 to 39 atoms): 270 to 452 s each on 16 vCPUs (AMD EPYC, Intel Xeon).", "single points in VASP, in rev-vdW-DF2, optB88-vdW, BEEF-vdW, 2 runs (24 to 39 atoms): 408 to 411 s each on 16 vCPUs (AMD EPYC).", "single points in VASP, in r²SCAN+rVV10, 4 runs (24 to 102 atoms): 184 to 3,320 s each on 32 vCPUs (AMD EPYC, Intel Xeon).", "single points in VASP, in rev-vdW-DF2, with spin (39 atoms): 335 s on 16 vCPUs (AMD EPYC).", "search over packings with the learned potential PET-MAD-S and D3, 7 runs (94 to 102 atoms): 687 to 913 s each on 32 vCPUs (AMD EPYC, Intel Xeon).", "rev-vdW-DF2 relaxation in VASP, with the learned potential PET-MAD-S choosing the steps, 6 runs (72 to 102 atoms): 754 to 1,963 s each on 32 vCPUs (AMD EPYC, Intel Xeon).", "single points in VASP, in rev-vdW-DF2, optB88-vdW, BEEF-vdW, 2 runs (72 to 102 atoms): 792 to 1,063 s each on 32 vCPUs (AMD EPYC).", "single points in VASP, in rev-vdW-DF2, with spin (102 atoms): 752 s on 32 vCPUs (Intel Xeon)."]}